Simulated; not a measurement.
{"series": "Local modes of W_In–O_i(+3) across hosts", "what_changes": "the host", "about": "These values are gathered from the members' own records, and the series may have further members that aren't given here. A pair of members is compared in the methods that have both. The methods disagree on it if two put it in opposite orders, each by more than any stated margin, and it's otherwise too close to tell if one is within that margin. Signs are counted likewise. A percentage is null where the mean size is within the margin. Agreement between methods doesn't show that they're right.", "quantities": [{"quantity": "the harmonic wavenumber of the highest local vibrational mode of the defect's light atoms and their neighbours, in cm⁻¹", "methods_and_checks": ["Plane-wave PAW DFT in VASP, by finite displacements, in cells of 64 to 224 sites. Each method relaxes the defect itself, on one fixed lattice. A mode counts as local only outside the host's phonon bands, so a defect with none may still vibrate faster than one whose mode lies in a gap between them. Another method's value is for the mode that is highest in r²SCAN, though it may not be that method's own highest. It's r²SCAN's value times their ratio, which may be from a smaller cell or fewer k-points. A small v is a vacancy. For modes of heavier atoms, r²SCAN passed a check against 45 measured lines in semiconductors, with none in an oxide. It found no mode for one. Its harmonic values of the rest were 2.0% off on average and 9% at worst, and its changes between defects in one host were 8% off, with the right sign in 269 of the 270 that were over 3%. HSE06 was about 2% off, and PBEsol and RPBE 3 to 4% too low."], "members": [{"member": "bixbyite In₂O₃", "note": "In r²SCAN it lies 47% above the host's phonon bands. The light atom with the largest share is O (48%), which is nearest to O at 1.46 Å and W at 2.01 Å.", "r²SCAN": 920.0, "HSE06": 1013.0, "PBEsol": 911.0, "RPBE": 886.0}, {"member": "crystalline InGaZnO₄, with Ga and Zn ordered in rows", "note": "In r²SCAN it lies 42% above the host's phonon bands. The light atom with the largest share is O (57%), which is nearest to O at 1.43 Å and W at 1.97 Å. The defect's other atoms may have a mode that lies higher, and above the bands.", "r²SCAN": 987.0, "HSE06": 1079.0, "PBEsol": 979.0, "RPBE": 953.0}], "agreement": {"margin": 10.0, "all methods": {"on_each_member's_sign": {"agree": 2, "disagree": 0}, "on_each_pair's_order": {"agree": 1, "disagree": 0}}, "HSE06 against r²SCAN": {"on_each_member's_sign": {"agree": 2, "disagree": 0}, "on_each_pair's_order": {"agree": 1, "disagree": 0}, "mean_difference": 92.5, "mean_absolute_difference_as_percent_of_the_mean_size": 9.7, "mean_absolute_difference_in_changes_between_members_as_percent_of_their_mean_size": 1.5}, "PBEsol against r²SCAN": {"on_each_member's_sign": {"agree": 2, "disagree": 0}, "on_each_pair's_order": {"agree": 1, "disagree": 0}, "mean_difference": -8.5, "mean_absolute_difference_as_percent_of_the_mean_size": 0.9, "mean_absolute_difference_in_changes_between_members_as_percent_of_their_mean_size": 1.5}, "RPBE against r²SCAN": {"on_each_member's_sign": {"agree": 2, "disagree": 0}, "on_each_pair's_order": {"agree": 1, "disagree": 0}, "mean_difference": -34.0, "mean_absolute_difference_as_percent_of_the_mean_size": 3.6, "mean_absolute_difference_in_changes_between_members_as_percent_of_their_mean_size": 0.0}}}]}